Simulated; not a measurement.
{"property": "nucleation of a metal on a surface: a small cluster, flat against heaped", "metal": "Al", "atoms": 3, "substrate": "bare Si(100), with buckled dimers (p(2×2))", "series": ["Al clusters on bare Si(100), with buckled dimers (p(2×2)), by the number of atoms", "Clusters of 3 atoms on bare Si(100), with buckled dimers (p(2×2)), by the metal", "Clusters of 3 Al atoms, by the substrate"], "slab": "The slab was cut from the bulk crystal, with 7 atomic layers and an H-capped back. The lowest 2 layers and their H are held. Its cell has 72 atoms. The p(2×2) buckling stands in for the real face's closely related c(4×2).", "method": "Plane-wave PAW DFT, with a dipole correction, a 2×2 k-mesh shifted off Γ and 0.03 eV of Gaussian smearing, from which the energies are extrapolated to none. r²SCAN+rVV10 (cutoff 510 eV) chose the structures. PBEsol (510 eV) and rev-vdW-DF2 (510 eV) relaxed those again wherever they give a value, with no wider search. All are on r²SCAN+rVV10's lattice. In the DFT code each final energy had a search for lower electronic states with collinear spins, which doesn't try every magnetic order. There is no spin–orbit, zero-point or thermal term, and no vibrations were calculated. The free atom is in each method's lowest state, which needn't be the real atom's.", "search": "The learned potentials PET-MAD-S v1.6.0 and PET-OMat-S v1.0.0 (with D3) and a third one relaxed 390 random, grown and altered starts, and any that split or came within 4.3 Å of its periodic image was dropped. r²SCAN+rVV10 at 450 eV on a 1×1 k-mesh shifted off Γ began to relax 13 of their low structures, and went on with 3, of which 3 had the full settings. A potential also chose some of the relaxations' steps, but every structure here ends on DFT's own forces (at most 0.06 eV/Å, or 0.08 in the other relaxed methods). PBEsol's values for the flat cluster of 3 are from another structure, which another search had chosen, and which is 0.05 eV lower in that method. rev-vdW-DF2's values for the flat cluster of 3 are from another structure, which another search had chosen, and which is 0.05 eV lower in that method. In rev-vdW-DF2 the lone adatom is a lower one, at another site or spin than the one that is printed, from a separate search for its diffusion in the same cell. The clusters had no such search, so that is left out of the agreement on the binding's sign.", "definitions": "A cluster is heaped if an atom sits on top of others, or stands over 1.2 Å above one and clearly further from the slab, so an upright one counts. Any other is called flat, and can be tilted, puckered or even three-dimensional. Either may be a saddle. One under which a bond of the slab has parted counts apart, as reacted. Reactions, alloying and defects weren't searched for. But for their difference, the energies are of the lower of flat and heaped, and a positive binding is a gain.", "known_errors": "This method missed our own marks against measurements. In r²SCAN+rVV10, dimers' binding on metals had a median error of 47% (0.09 eV; always guessing the measured median gives 34%), too strong in 6 of 14, with the right sign in 10 of 11 changes over 0.1 eV. Lone atoms' binding, nearly all on metals, had a median error of 26% (0.53 eV; always guessing the measured median gives 15%), too strong in 21 of 26, with the right sign in 48 of 62 changes over 0.1 eV. Whether the flat cluster of six is the lower gave the observed wetting in 50 of 59 pairs, and wrongly said 'wets' in 9 and 'does not wet' in 0, while guessing that metals alone are wetted gets 50. No nitride, silica or passivated face was among these. A search of twice the effort from another seed, on 25 random pairs of this sort, ended over 0.1 eV lower for 8 of 129 structures and as much higher for 1 (by at most 1.2 eV, or 11% of that one's binding against free atoms). It found 6 forms that the first hadn't, and missed 3. With a denser mesh (and a metal one layer thicker) or a wider sheet, the binding per atom of 12 clusters of four against free atoms moved by at most 0.09 eV (2%). Heaped less flat moved by at most 0.11 eV (10% of its mean size), but for one case whose new search missed the lowest heap, by 2.0 eV.", "doubts": ["Some of these results are doubtful; see the notes after them."], "energies_eV": {"heaped less flat, for the whole cluster (positive if flat is lower)": {"r²SCAN+rVV10": 1.86, "PBEsol": 2.12, "rev-vdW-DF2": 1.92}, "binding per atom, against lone adatoms": {"r²SCAN+rVV10": 0.63, "PBEsol": 0.47, "rev-vdW-DF2": 0.5}, "binding of the last atom, against a lone adatom": {"r²SCAN+rVV10": 0.58, "PBEsol": 0.62, "rev-vdW-DF2": 0.56}, "energy per atom over the bulk metal": {"r²SCAN+rVV10": -0.17, "PBEsol": -0.03, "rev-vdW-DF2": -0.14}, "binding per atom, against free atoms": {"r²SCAN+rVV10": 3.91, "PBEsol": 3.84, "rev-vdW-DF2": 3.49}}, "agreement_on_the_sign": {"heaped less flat, for the whole cluster (positive if flat is lower)": "all 3 methods agree", "binding per atom, against lone adatoms": "all 2 methods agree"}, "structures_in_r²SCAN+rVV10": {"surface_cell_ang": [[10.87, 0.0], [0.0, 10.87]], "flat": {"shape": "a line", "raised_atoms": 0, "distances_between_neighbours_ang": [2.72, 2.88], "each_atom's_nearest_in_the_slab_ang": ["Si 2.50, Si 2.50, Si 2.72", "Si 2.51, Si 2.51", "Si 2.49, Si 2.49, Si 2.69"], "heights_over_the_clean_slab's_highest_atom_but_H_ang": [0.95, 1.34, 0.87], "largest_move_of_a_slab_atom_but_H_ang": 0.67, "bader_charge_e": 3.06, "atoms'_Hirshfeld_moments_muB": [0.0, -0.2, 0.0], "moment_of_the_cell_muB": 1.0, "highest_filled_and_lowest_empty_level_on_the_mesh_from_the_vacuum_eV": [-4.31, -3.95], "binding_within_the_cluster_lifted_off_and_frozen_eV": 3.27, "binding_of_that_frozen_cluster_to_the_slab_eV": 8.45, "distance_to_its_periodic_image_ang": 8.0, "atoms_from_its_middle_ang": ["Al -0.03 0.03 -0.10", "Al 1.99 -1.99 0.29", "Al -1.95 1.95 -0.18"], "nearest_slab_atoms_ang": ["Si -1.62 4.19 -1.24", "Si -4.19 1.62 -1.24", "Si -0.56 -2.04 -1.39", "Si 2.04 0.56 -1.39", "Si 3.77 -1.14 -1.26", "Si 1.14 -3.77 -1.26", "Si -2.54 2.54 -2.74", "Si 0.30 -0.30 -2.78", "Si 2.88 -2.88 -2.60"]}, "heaped": {"shape": "planar", "raised_atoms": 1, "distances_between_neighbours_ang": [2.64, 2.64, 2.94], "each_atom's_nearest_in_the_slab_ang": ["Si 2.49, Si 2.49, Si 2.75", "Si 2.49, Si 2.49, Si 2.76", "Si 4.67"], "heights_over_the_clean_slab's_highest_atom_but_H_ang": [1.01, 1.01, 3.2], "largest_move_of_a_slab_atom_but_H_ang": 0.59, "bader_charge_e": 2.16, "atoms'_Hirshfeld_moments_muB": [0.1, 0.1, 0.3], "moment_of_the_cell_muB": 1.0, "highest_filled_and_lowest_empty_level_on_the_mesh_from_the_vacuum_eV": [-4.44, -4.01], "binding_within_the_cluster_lifted_off_and_frozen_eV": 4.0, "binding_of_that_frozen_cluster_to_the_slab_eV": 5.85, "distance_to_its_periodic_image_ang": 9.0, "atoms_from_its_middle_ang": ["Al 1.03 -1.05 -0.73", "Al -1.05 1.03 -0.73", "Al 0.02 0.02 1.46"], "nearest_slab_atoms_ang": ["Si -3.14 0.54 -1.98", "Si 0.54 -3.14 -1.98", "Si 3.13 -0.55 -1.97", "Si -0.55 3.13 -1.97", "Si 1.44 -1.45 -3.42", "Si -1.45 1.45 -3.42"]}}, "lone_adatom": {"binding_against_the_free_atom_eV": {"r²SCAN+rVV10": 3.28, "PBEsol": 3.36, "rev-vdW-DF2": 3.0}, "in_r²SCAN+rVV10": {"each_atom's_nearest_in_the_slab_ang": ["Si 2.47, Si 2.47, Si 2.78"], "heights_over_the_clean_slab's_highest_atom_but_H_ang": [1.08], "largest_move_of_a_slab_atom_but_H_ang": 0.45, "bader_charge_e": 1.1, "atoms'_Hirshfeld_moments_muB": [0.0], "moment_of_the_cell_muB": 1.0, "highest_filled_and_lowest_empty_level_on_the_mesh_from_the_vacuum_eV": [-4.85, -4.38]}}, "free_atom's_unpaired_electrons": {"r²SCAN+rVV10": 1.0, "PBEsol": 1.0, "rev-vdW-DF2": 1.0, "HSE06+D3(BJ)": 1.0}, "bulk_metal_cohesive_energy_eV": {"r²SCAN+rVV10": 3.74, "PBEsol": 3.81, "rev-vdW-DF2": 3.35}, "clean_slab_in_r²SCAN+rVV10": {"band_edges_from_the_vacuum_on_a_2x2_mesh_through_Gamma_eV": [-5.36, -4.98]}, "other_runs": "Those of the lone adatom, the clean slab and the other references are in this pair's record of two atoms, and each smaller cluster's in its own.", "notes_on_the_results": {"doubts": ["The program questioned the state or energy of the lone adatom in HSE06+D3(BJ) (dispersion_reference_change), the flat cluster of 2 in HSE06+D3(BJ) (dispersion_reference_change) and the clean slab in HSE06+D3(BJ) (dispersion_reference_change)."]}, "run_times": ["relaxations with a learned potential, and not DFT, 4 runs (75 atoms): 1 to 14 s each on one shared H100.", "search for a cluster's structures on the learned potential PET-MAD-S v1.6.0 (75 atoms): 310 s on 8 vCPUs (Intel Xeon).", "search for a cluster's structures on the learned potential PET-OMat-S v1.0.0 (75 atoms): 305 s on 8 vCPUs (AMD EPYC).", "r²SCAN+rVV10 points of a first look at a cluster, in the DFT code, 9 runs (75 atoms): 56 to 140 s each on 8 vCPUs (AMD EPYC, AMD EPYC 9755, Intel Xeon).", "r²SCAN+rVV10 points of a first look at a cluster (first steps chosen on PET-MAD-S v1.6.0, corrected to them), in the DFT code, 2 runs (75 atoms): 112 to 137 s each on 8 vCPUs (AMD EPYC 9755, Intel Xeon).", "r²SCAN+rVV10 points of a first look at a cluster (first steps chosen on PET-OMat-S v1.0.0, corrected to them), in the DFT code, 2 runs (75 atoms): 74 to 384 s each on 8 vCPUs (AMD EPYC, Intel Xeon).", "r²SCAN+rVV10 points that relax a cluster (first steps chosen on PET-OMat-S v1.0.0, corrected to them), in the DFT code, 2 runs (75 atoms): 224 to 276 s each on 8 vCPUs (AMD EPYC 9755, Intel Xeon).", "r²SCAN+rVV10 points that relax a cluster, in the DFT code (75 atoms): 41 s on 8 vCPUs (AMD EPYC 9755).", "r²SCAN+rVV10 points that relax a cluster, with the search for lower states, in the DFT code (75 atoms): 160 s on 16 vCPUs (AMD EPYC).", "r²SCAN+rVV10 points that relax a cluster, with the search for lower states (first steps chosen on PET-OMat-S v1.0.0, corrected to them), in the DFT code, 2 runs (75 atoms): 163 to 1,106 s each on 16 vCPUs (AMD EPYC 9755, Intel Xeon).", "PBEsol points that relax a cluster, with the search for lower states, in the DFT code (75 atoms): 219 s on 16 vCPUs (Intel Xeon).", "rev-vdW-DF2 points that relax a cluster, with the search for lower states, in the DFT code (75 atoms): 159 s on 16 vCPUs (Intel Xeon 6975P-C).", "r²SCAN+rVV10 single points of a cluster lifted off its slab, with the search for lower states, in the DFT code, 2 runs (3 atoms): 224 to 668 s each on 8 vCPUs (AMD EPYC 9755).", "PBEsol points that relax a cluster, with the search for lower states (first steps chosen on PET-OMat-S v1.0.0, corrected to them), in the DFT code (75 atoms): 135 s on 16 vCPUs (AMD EPYC).", "rev-vdW-DF2 points that relax a cluster, with the search for lower states (first steps chosen on PET-OMat-S v1.0.0, corrected to them), in the DFT code (75 atoms): 281 s on 16 vCPUs (AMD EPYC 9755)."]}